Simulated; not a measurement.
{"series": "Local modes of C_O in Hf₀.₅Zr₀.₅O₂ in hafnia's polar orthorhombic form, with Hf and Zr in alternate (001) planes, by charge", "what_changes": "the charge", "about": "These values are gathered from the members' own records, and the series may have further members that aren't given here. A pair of members is compared in the methods that have both. The methods disagree on it if two put it in opposite orders, each by more than any stated margin, and it's otherwise too close to tell if one is within that margin. Signs are counted likewise. A percentage is null where the mean size is within the margin. Agreement between methods doesn't show that they're right.", "quantities": [{"quantity": "the harmonic wavenumber of the highest local vibrational mode of the defect's light atoms and their neighbours, in cm⁻¹", "methods_and_checks": ["Plane-wave PAW DFT in VASP, by finite displacements, in cells of 64 to 224 sites. Each method relaxes the defect itself, on one fixed lattice. A mode counts as local only outside the host's phonon bands, so a defect with none may still vibrate faster than one whose mode lies in a gap between them. Another method's value is for the mode that is highest in r²SCAN, though it may not be that method's own highest. It's r²SCAN's value times their ratio, which may be from a smaller cell or fewer k-points. A small v is a vacancy. For modes of heavier atoms, r²SCAN passed a check against 45 measured lines in semiconductors, with none in an oxide. It found no mode for one. Its harmonic values of the rest were 2.0% off on average and 9% at worst, and its changes between defects in one host were 8% off, with the right sign in 269 of the 270 that were over 3%. HSE06 was about 2% off, and PBEsol and RPBE 3 to 4% too low."], "members": [{"member": "-2", "note": "In r²SCAN it lies 8% above the host's phonon bands. The light atom with the largest share is C (80%), which is nearest to Hf at 2.09 Å and Zr at 2.10 Å.", "r²SCAN": 848.0, "HSE06": 849.0, "PBEsol": 823.0, "RPBE": 842.0}, {"member": "+2", "note": "In r²SCAN it lies 11% above the host's phonon bands. The light atom with the largest share is C (56%), which is nearest to O at 1.47 Å and O at 1.50 Å.", "r²SCAN": 871.0, "HSE06": 918.0, "PBEsol": 869.0, "RPBE": 854.0}, {"member": "+3", "note": "In r²SCAN it lies 34% above the host's phonon bands. The light atom with the largest share is C (60%), which is nearest to O at 1.39 Å and O at 1.40 Å.", "r²SCAN": 1052.0, "HSE06": 1101.0, "PBEsol": 1042.0, "RPBE": 1024.0}], "agreement": {"margin": 10.0, "all methods": {"on_each_member's_sign": {"agree": 3, "disagree": 0}, "on_each_pair's_order": {"agree": 3, "disagree": 0}}, "HSE06 against r²SCAN": {"on_each_member's_sign": {"agree": 3, "disagree": 0}, "on_each_pair's_order": {"agree": 3, "disagree": 0}, "mean_difference": 32.3, "mean_absolute_difference_as_percent_of_the_mean_size": 3.5, "mean_absolute_difference_in_changes_between_members_as_percent_of_their_mean_size": 23.5}, "PBEsol against r²SCAN": {"on_each_member's_sign": {"agree": 3, "disagree": 0}, "on_each_pair's_order": {"agree": 3, "disagree": 0}, "mean_difference": -12.3, "mean_absolute_difference_as_percent_of_the_mean_size": 1.3, "mean_absolute_difference_in_changes_between_members_as_percent_of_their_mean_size": 11.3}, "RPBE against r²SCAN": {"on_each_member's_sign": {"agree": 3, "disagree": 0}, "on_each_pair's_order": {"agree": 3, "disagree": 0}, "mean_difference": -17.0, "mean_absolute_difference_as_percent_of_the_mean_size": 1.8, "mean_absolute_difference_in_changes_between_members_as_percent_of_their_mean_size": 10.8}}}]}